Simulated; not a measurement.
{"material": "P4₂/mnm ZnSb₂O₆(100) on P4₂/mnm SnO₂(100)", "family": "junctions of semiconductors and insulators", "design": {"substrate": "SnO2", "film": "ZnSb2O6", "fit": 1}, "method": "One abrupt interface between two stoichiometric slabs in vacuum, at 0 K, with the film strained to the substrate. Indices are on the axes of each space group's standard setting. Each crystal was relaxed beforehand in r²SCAN+rVV10 in VASP. The learned potential PET-MAD ranked its faces and endings, and with D3 chose the arrangement, and but for magnetic metals and some other magnets set the film's thinning and inner displacements and each slab's far face, which DFT holds as they are. r²SCAN+rVV10 in our DFT code (PAW, 480 eV, dipole correction) relaxed up to 6 Å on each side of the interface, and the same atoms of each slab alone, for up to three pairs of endings. The values are those of the pair with the highest work of separation less the cost of its two cuts, which is the potential's less what the bare slabs gain in DFT. Band edges are those of the unstrained bulk crystals in HSE06, plus any spin–orbit shift from r²SCAN in VASP, lined up by the atoms' potentials in each slab's middle, and followed to the interface along any field there.", "check_against_measurements": {"summary": "The valence offsets were compared with published measurements on 103 pairs, whatever face was measured, and the conduction offsets on 40, many of them derived from measured gaps. They were 0.91 and 0.93 eV off (root mean square). Half of the valence offsets were within 0.38 eV, but 19 missed by over 1 eV, and the worst by 3.9 eV. Sorted afterwards, those with a face that is said to be made neutral by a partly filled plane, or with a warning of a field, did no better than predicting no change, and those with a gap of over 6 eV were about 1.2 eV off. The work and the dipole are unchecked. About a fifth of the library was added after this comparison: most of its magnets, ordered alloys and semimetals, every crystal of over 24 atoms, and those with Pr, Nd or a noble gas.", "properties": {"valence offset": {"bar": "missed, with a mean error in a change of 0.92 eV, against a bar of 0.35 and 1.76 for predicting no change", "least_change_taken_as_resolved": "0.95 eV"}, "conduction offset": {"bar": "missed, with a mean error in a change of 0.70 eV, against a bar of 0.35 and 1.42 for predicting no change", "least_change_taken_as_resolved": "0.95 eV"}}}, "warnings": ["Nothing tests how far the two crystals would react in time, or whether this interface could be grown. Other faces, endings or oxygen contents can give very different values."], "substrate": {"formula": "SnO2", "space_group": "P4_2/mnm", "lattice_lengths_A": [4.752, 4.752, 3.205], "face": "(100)", "cells_in_the_ending": 1, "outer_planes_before_relaxing": "O, Sn at 0.9 Å, O at 1.8 Å, O at 2.4 Å", "on_the_relaxed_bare_face": "each element's outermost atom lies at a depth of 0.0 Å for O and 1.0 Å for Sn", "hse06_gap_eV": 2.85, "r2scan_rvv10_gap_without_spin_orbit_coupling_eV": 1.75, "spin_orbit_coupling_included": true, "bare_ionisation_energy_eV": 9.29, "bare_electron_affinity_eV": 6.43}, "film": {"formula": "ZnSb2O6", "space_group": "P4_2/mnm", "lattice_lengths_A": [4.668, 4.668, 9.299], "face": "(100)", "cells_in_the_ending": 1, "outer_planes_before_relaxing": "O₃, ZnSb₂ at 0.9 Å, O₃ at 1.8 Å, O₃ at 2.3 Å", "on_the_relaxed_bare_face": "each element's outermost atom lies at a depth of 0.0 Å for O, 0.7 Å for Zn and 1.1 Å for Sb", "note": "The lattice lengths are the unstrained crystal's, and the bare levels the strained film's.", "hse06_gap_eV": 2.81, "r2scan_rvv10_gap_without_spin_orbit_coupling_eV": 1.65, "spin_orbit_coupling_included": true, "bare_ionisation_energy_eV": 9.23, "bare_electron_affinity_eV": 6.42}, "fit": "1 cell of ZnSb₂O₆(100) on 3 of SnO₂(100), with [010] along [010], in 45.7 Å² and 144 atoms; the film is strained by +3.4% and +1.8% in the plane and −2.9% along its normal", "values": {"valence_offset_eV": -0.09, "conduction_offset_eV": -0.13, "work_of_separation_J_per_m2": 3.22, "shortest_distance_across_A": 1.99, "interface_dipole_eV": -0.14, "alignment": "between types I and II, as the two valence edges are nearly level"}, "standard_errors": {}, "definitions": {"valence_offset_eV": "The film's valence edge less the substrate's.", "conduction_offset_eV": "The film's conduction edge less the substrate's.", "work_of_separation_J_per_m2": "The energy to part the interface into two relaxed slabs, with the film still strained.", "shortest_distance_across_A": "The shortest distance between an atom of the substrate and one of the film.", "interface_dipole_eV": "How far joining raises the film's levels against the substrate's, from where a common vacuum level puts them."}, "search": ["the learned potential PET-MAD, with D3's dispersion, relaxed 32 placings, and has a work of separation of 3.09 J/m² for this one", "SnO₂ ends, before relaxing and in one cell of its face, in O, Sn at 0.9 Å, O at 1.8 Å, O at 2.4 Å", "ZnSb₂O₆ ends, before relaxing and in one cell of its face, in O₃, ZnSb₂ at 0.9 Å, O₃ at 1.8 Å, O₃ at 2.3 Å"], "other_endings": [], "bonding": "shortest distance across 1.99 Å (Zn–O, the film's atom first); contacts within 1.17 times their covalent radii and 0.7 Å of both atoms' shortest: Zn–O 2.2 per nm² at 1.99 Å, Sb–O 4.4 per nm² at 2.00 Å, O–Sn 6.6 per nm² at 2.04–2.09 Å", "structure": {"cell_A": [[0.0, 4.752, 0.0], [-9.614, 0.0, 0.0], [0.0, 0.0, 50.4]], "symbols": "O Sn O O Sn O O Sn O O Sn O O Sn O O Sn O O Sn O O Sn O O Sn O O Sn O O Sn O O Sn O O Sn O O Sn O O Sn O O Sn O O Sn O O Sn O O Sn O O Sn O O Sn O O Sn O O Sn O O Sn O O O O Zn Sb Sb O O O O O O Zn Sb Sb O O O O O O Zn Sb Sb O O O O O O Zn Sb Sb O O O O O O Zn Sb Sb O O O O O O Zn Sb Sb O O O O O O Zn Sb Sb O O O O O O Zn Sb Sb O O O", "substrate_atoms": 72, "positions_from_the_learned_potential_A": [[-6.41, 1.73, 6.71], [-4.81, 2.32, 7.74], [-6.41, 3.43, 8.6], [-4.81, 0.97, 9.26], [-6.41, 0.01, 10.15], [-4.81, 3.82, 11.05], [-6.41, 1.45, 11.6], [-4.81, 2.38, 12.52], [-6.41, 3.3, 13.44], [-4.81, 0.92, 13.97], [-6.41, 0.0, 14.89], [-4.81, 3.83, 15.82], [-6.41, 1.45, 16.35], [-4.81, 2.38, 17.27], [-6.41, 3.3, 18.19], [-4.81, 0.92, 18.72], [-6.41, 0.0, 19.65], [-4.81, 3.84, 20.57], [-6.41, 1.46, 21.09], [-4.81, 2.39, 22.02], [-6.43, 3.3, 22.94], [-4.81, 0.95, 23.46], [-6.39, 0.01, 24.4], [-4.81, 3.89, 25.31], [-3.21, 1.73, 6.71], [-1.6, 2.32, 7.74], [-3.2, 3.43, 8.6], [-1.6, 0.97, 9.26], [-3.21, 0.01, 10.15], [-1.6, 3.82, 11.05], [-3.2, 1.45, 11.6], [-1.6, 2.38, 12.52], [-3.2, 3.3, 13.44], [-1.6, 0.92, 13.97], [-3.2, 0.0, 14.89], [-1.6, 3.83, 15.82], [-3.2, 1.45, 16.35], [-1.6, 2.38, 17.27], [-3.2, 3.3, 18.19], [-1.6, 0.92, 18.72], [-3.2, 0.0, 19.65], [-1.6, 3.84, 20.57], [-3.21, 1.46, 21.09], [-1.61, 2.37, 22.01], [-3.19, 3.3, 22.94], [-1.6, 0.89, 23.45], [-3.23, 0.01, 24.4], [-1.57, 3.81, 25.32], [-0.0, 1.73, 6.71], [-8.01, 2.32, 7.74], [-9.61, 3.43, 8.6], [-8.01, 0.97, 9.26], [-0.0, 0.01, 10.15], [-8.01, 3.82, 11.05], [-9.61, 1.45, 11.6], [-8.01, 2.38, 12.52], [0.0, 3.3, 13.44], [-8.01, 0.92, 13.97], [0.0, 0.0, 14.89], [-8.01, 3.83, 15.82], [0.0, 1.45, 16.35], [-8.01, 2.38, 17.27], [0.0, 3.3, 18.19], [-8.01, 0.92, 18.72], [0.0, 0.0, 19.65], [-8.01, 3.83, 20.57], [-0.0, 1.45, 21.09], [-8.0, 2.37, 22.0], [-0.0, 3.26, 22.94], [-8.01, 0.89, 23.45], [-9.61, 4.74, 24.34], [-8.04, 3.81, 25.32], [-7.83, 4.14, 43.69], [-1.79, 4.14, 43.69], [-4.81, 4.04, 43.56], [-0.0, 4.39, 42.97], [-3.2, 4.72, 42.56], [-6.41, 4.72, 42.56], [-4.81, 1.04, 41.81], [-1.75, 1.12, 41.79], [-7.86, 1.12, 41.79], [-6.45, 3.38, 41.16], [-3.17, 3.38, 41.16], [-0.0, 3.32, 41.24], [-4.81, 2.37, 40.27], [-8.02, 2.42, 40.33], [-1.6, 2.42, 40.33], [-9.61, 1.54, 39.46], [-3.13, 1.48, 39.4], [-6.48, 1.49, 39.39], [-7.95, 3.87, 38.97], [-1.66, 3.86, 38.96], [-4.81, 3.91, 38.93], [-0.0, 0.03, 38.05], [-3.21, 0.03, 38.04], [-6.41, 0.03, 38.04], [-4.8, 0.9, 37.15], [-1.67, 0.95, 37.12], [-7.95, 0.92, 37.11], [-6.48, 3.32, 36.7], [-3.14, 3.3, 36.71], [-9.61, 3.27, 36.66], [-4.81, 2.4, 35.78], [-8.01, 2.4, 35.78], [-1.6, 2.41, 35.78], [-0.0, 1.54, 34.89], [-3.13, 1.49, 34.85], [-6.47, 1.51, 34.84], [-7.94, 3.86, 34.44], [-1.67, 3.88, 34.45], [-4.81, 3.9, 34.39], [-0.0, 0.03, 33.51], [-3.21, 0.03, 33.51], [-6.41, 0.03, 33.51], [-4.8, 0.9, 32.62], [-1.67, 0.95, 32.59], [-7.95, 0.92, 32.58], [-6.48, 3.32, 32.17], [-3.14, 3.3, 32.18], [-9.61, 3.27, 32.13], [-4.81, 2.4, 31.24], [-8.01, 2.4, 31.24], [-1.6, 2.41, 31.25], [-0.0, 1.54, 30.36], [-3.14, 1.49, 30.32], [-6.48, 1.49, 30.33], [-7.94, 3.86, 29.89], [-1.67, 3.87, 29.9], [-4.81, 3.92, 29.86], [-0.0, 0.01, 29.0], [-3.21, 0.04, 28.97], [-6.4, 0.03, 28.97], [-4.81, 0.91, 28.08], [-1.65, 0.93, 28.07], [-7.96, 0.94, 28.08], [-6.49, 3.35, 27.61], [-3.12, 3.35, 27.61], [-0.0, 3.22, 27.59], [-4.81, 2.39, 26.62], [-7.99, 2.38, 26.72], [-1.62, 2.38, 26.72], [-0.0, 1.47, 25.81], [-3.1, 1.51, 25.79], [-6.52, 1.51, 25.79]], "relaxed_positions_A": [[-6.41, 1.73, 6.71], [-4.81, 2.32, 7.74], [-6.41, 3.43, 8.6], [-4.81, 0.97, 9.26], [-6.41, 0.01, 10.15], [-4.81, 3.82, 11.05], [-6.41, 1.45, 11.6], [-4.81, 2.38, 12.52], [-6.41, 3.3, 13.44], [-4.81, 0.92, 13.97], [-6.41, 0.0, 14.89], [-4.81, 3.83, 15.82], [-6.41, 1.45, 16.35], [-4.81, 2.38, 17.27], [-6.41, 3.3, 18.19], [-4.81, 0.92, 18.72], [-6.41, 0.0, 19.65], [-4.81, 3.84, 20.57], [-6.4, 1.46, 21.09], [-4.81, 2.39, 22.03], [-6.43, 3.31, 22.94], [-4.81, 0.95, 23.45], [-6.39, 0.01, 24.4], [-4.81, 3.89, 25.31], [-3.21, 1.73, 6.71], [-1.6, 2.32, 7.74], [-3.2, 3.43, 8.6], [-1.6, 0.97, 9.26], [-3.21, 0.01, 10.15], [-1.6, 3.82, 11.05], [-3.2, 1.45, 11.6], [-1.6, 2.38, 12.52], [-3.2, 3.3, 13.44], [-1.6, 0.92, 13.97], [-3.2, 0.0, 14.89], [-1.6, 3.83, 15.82], [-3.2, 1.45, 16.35], [-1.6, 2.38, 17.27], [-3.2, 3.3, 18.19], [-1.6, 0.92, 18.72], [-3.2, 0.0, 19.65], [-1.6, 3.83, 20.57], [-3.21, 1.46, 21.09], [-1.61, 2.37, 22.01], [-3.19, 3.31, 22.94], [-1.6, 0.89, 23.44], [-3.23, 0.01, 24.4], [-1.57, 3.81, 25.32], [-0.0, 1.73, 6.71], [-8.01, 2.32, 7.74], [-9.61, 3.43, 8.6], [-8.01, 0.97, 9.26], [-0.0, 0.01, 10.15], [-8.01, 3.82, 11.05], [-9.61, 1.45, 11.6], [-8.01, 2.38, 12.52], [0.0, 3.3, 13.44], [-8.01, 0.92, 13.97], [0.0, 0.0, 14.89], [-8.01, 3.83, 15.82], [0.0, 1.45, 16.35], [-8.01, 2.38, 17.27], [0.0, 3.3, 18.19], [-8.01, 0.92, 18.72], [0.0, 0.0, 19.65], [-8.01, 3.83, 20.57], [-0.0, 1.45, 21.09], [-8.0, 2.37, 22.01], [-0.0, 3.26, 22.94], [-8.01, 0.88, 23.44], [-9.61, 4.74, 24.34], [-8.04, 3.81, 25.32], [-7.83, 4.14, 43.68], [-1.79, 4.14, 43.68], [-4.81, 4.04, 43.55], [-0.0, 4.39, 42.96], [-3.2, 4.72, 42.55], [-6.41, 4.72, 42.55], [-4.81, 1.04, 41.8], [-1.75, 1.12, 41.78], [-7.86, 1.12, 41.78], [-6.45, 3.38, 41.15], [-3.17, 3.38, 41.15], [-0.0, 3.32, 41.23], [-4.81, 2.37, 40.26], [-8.02, 2.42, 40.32], [-1.6, 2.42, 40.32], [-9.61, 1.54, 39.45], [-3.13, 1.48, 39.39], [-6.49, 1.48, 39.38], [-7.95, 3.86, 38.95], [-1.66, 3.86, 38.95], [-4.81, 3.91, 38.92], [-0.0, 0.03, 38.03], [-3.21, 0.03, 38.03], [-6.41, 0.03, 38.03], [-4.8, 0.89, 37.14], [-1.68, 0.94, 37.11], [-7.95, 0.92, 37.1], [-6.48, 3.32, 36.69], [-3.14, 3.3, 36.7], [-9.61, 3.27, 36.65], [-4.81, 2.4, 35.76], [-8.01, 2.4, 35.77], [-1.6, 2.41, 35.77], [-0.0, 1.54, 34.87], [-3.13, 1.49, 34.84], [-6.47, 1.5, 34.83], [-7.94, 3.86, 34.42], [-1.67, 3.88, 34.44], [-4.81, 3.9, 34.38], [-0.0, 0.03, 33.5], [-3.21, 0.03, 33.5], [-6.41, 0.03, 33.5], [-4.8, 0.89, 32.61], [-1.68, 0.94, 32.58], [-7.95, 0.92, 32.56], [-6.48, 3.32, 32.16], [-3.14, 3.3, 32.17], [-9.61, 3.27, 32.12], [-4.81, 2.4, 31.23], [-8.01, 2.4, 31.23], [-1.6, 2.41, 31.23], [-0.0, 1.54, 30.34], [-3.13, 1.49, 30.31], [-6.48, 1.49, 30.31], [-7.94, 3.85, 29.89], [-1.68, 3.86, 29.89], [-4.81, 3.91, 29.85], [-0.0, 0.0, 29.0], [-3.21, 0.04, 28.96], [-6.4, 0.03, 28.96], [-4.81, 0.91, 28.07], [-1.66, 0.94, 28.06], [-7.96, 0.94, 28.07], [-6.5, 3.35, 27.61], [-3.12, 3.35, 27.61], [-0.0, 3.22, 27.58], [-4.81, 2.39, 26.62], [-8.0, 2.39, 26.72], [-1.62, 2.39, 26.72], [0.0, 1.47, 25.81], [-3.09, 1.52, 25.78], [-6.53, 1.52, 25.78]], "largest_force_eV_per_A": 0.043}, "run_times": ["structure search with the learned potential PET-MAD and D3 (144 atoms): 380 s on 16 vCPUs (AMD EPYC).", "r²SCAN+rVV10 potentials and edges of a bulk crystal in our DFT code, 2 runs (6 to 18 atoms): 6 to 7 s each on 16 vCPUs (AMD EPYC, Intel Xeon).", "HSE06 band edges of a bulk crystal in our DFT code, 2 runs (6 to 18 atoms): 5 to 8 s each on 16 vCPUs (AMD EPYC).", "r²SCAN+rVV10 relaxation of a slab in our DFT code, 3 runs (72 to 144 atoms): 45 to 217 s each on 16 vCPUs (AMD EPYC, Intel Xeon).", "r²SCAN+rVV10 single point of a slab in our DFT code, 3 runs (72 to 144 atoms): 26 to 137 s each on 16 vCPUs (AMD EPYC, Intel Xeon)."]}